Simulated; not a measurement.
{"formula": "Sc2CuAl3", "space_group": "Pmm2", "property": "plasma frequency and Fermi velocity", "method": {"name": "r²SCAN", "program": "The DFT code and BoltzTraP2 26.3.1", "known_error": "In our tests on 28 metals, its plasma frequencies missed the measured ones by 13% in the median and were mostly too high, most of all in the magnets Fe and FeSn, at 1.7 and 2.6 times the measured."}, "notes": ["BoltzTraP2 interpolated the bands from 336 irreducible k-points. The sums over the Fermi surface are at 300 K, without spin–orbit coupling. The plasma frequency is Drude's, unscreened. All electrons are taken to have one mean free path λ, which isn't calculated. Correlations that make electrons heavier are left out."], "caution": "The crystal's structure or ground state is in some doubt; see the notes after the results.", "structure": {"cell": {"a": 3.192, "b": 4.373, "c": 7.568}, "sites": [["Sc", "1a", 0, 0, 0], ["Sc", "1b", 0, 0.5, 0.4955], ["Cu", "1c", 0.5, 0, 0.3274], ["Al", "1c", 0.5, 0, 0.6516], ["Al", "1d", 0.5, 0.5, 0.1742], ["Al", "1d", 0.5, 0.5, 0.832]], "relaxed_in": "r²SCAN", "starting_structure": "a guess, made by putting other elements into another crystal's structure, and relaxing or resizing it with learned potentials"}, "values": {"plasma_frequency_eV": 4.22, "rms_fermi_velocity_1e5_m_per_s": 4.37, "resistivity_times_mean_free_path_1e-16_ohm_m2": 13.6, "lowest_plasma_frequency_eV": 3.71, "highest_plasma_frequency_eV": 5.06, "resistivity_times_mean_free_path_along_best_axis_1e-16_ohm_m2": 10.3, "resistivity_times_mean_free_path_along_worst_axis_1e-16_ohm_m2": 19.3}, "ground_state": {"method": "r²SCAN", "program": "dft", "energy_above_hull_meV_per_atom": 51, "magnetic_order": "none"}, "notes_on_the_results": {"notes": ["The plasma frequency is 5.06 eV along a, 3.75 along b and 3.71 along c, with a root mean square of 4.22. On their own k-mesh, these sums have 0.63 states per eV and atom at the Fermi level.", "The resistivity times λ is 10.3 × 10⁻¹⁶ Ω m² along a, 13.9 along b and 19.3 along c, with a harmonic mean of 13.6.", "The remaining notes are on the crystal's structure and ground state.", "The crystal lies 51 meV per atom above another structure of this formula, one from our own calculations in space group R-3m."]}, "run_times": {"this_property": ["r²SCAN single point with band energies (6 atoms, 420 k-points, bands at 135 k-points): 10 s on 4 vCPUs (AMD EPYC).", "r²SCAN single point with band energies, 2 runs (6 atoms, 420 k-points): 7 s (bands at 336 k-points) and 9 s (bands at 320 k-points) on 16 vCPUs (Intel Xeon).", "BoltzTraP2, band interpolation and Boltzmann transport, 2 runs (6 atoms, 4 bands): 5 s (135 irreducible k-points) and 5 s (336 irreducible k-points) on 4 vCPUs (AMD EPYC).", "Together these used 5.6 vCPU-minutes."]}}